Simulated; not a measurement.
{"what": "One Kr atom of 25 eV hits amorphous SiO₂ with 4.1 Si–CH₃ per nm², along the normal, as an ion from a plasma would", "aimed_at": "a point 0.1 Å from the highest Si atom", "series": "Other records change one of the energy, the projectile, the angle, the aim and the surface.", "method": "Born–Oppenheimer dynamics on r²SCAN forces from plane-wave PAW DFT in VASP, at a cutoff of 400 eV, with the PAW files O_GW_new, Si_GW, H_GW, C_GW_new and Kr_GW, the Γ point, Gaussian smearing of 0.08 eV and no dipole correction. Our script moved the atoms by velocity Verlet, with a varying time step. The slab was relaxed in r²SCAN, to forces of 0.09 eV/Å, and starts at rest, with no thermal or zero-point motion. The Kr arrives as a neutral atom with 25 eV far from the surface, and stands for an ion that has been neutralised on its way in. The atoms at the slab's back are on weak springs, with friction and a mass of at least 16 daltons, so that they take up the shock as a deep solid would. Atoms over 6.8 Å to the side of the first contact have a weaker friction, which takes up what would have spread sideways, unless the projectile has touched them or they're off their sites. Spin-polarised states are tried as atoms come loose. They're also tried every 70 steps while a bond is broken. If a trial's state is lower, and the atom or group that gains the moment is loose, that gets the difference back as motion, having been pulled back by too high a state. Otherwise the difference is lost. Whatever comes clear of the slab is taken out of the cell, and its energy is corrected for the rest of its way by calculating it and the slab apart. The run ends 60 fs after the last atom had 1 eV or was on its way out, or at a limit of time or steps. It goes on for up to 510 fs after the hardest collision while a halogen, or a projectile heavier than He, is driven in and most of the energy is potential, since it may then rebound. If a bond has changed, an atom other than H is over 2 Å from its place, or the slab has gained or lost an atom, it's then relaxed with its back held, which is a sudden quench.", "surface": "The slab was cut from a glass that the learned potential PET-MAD-S 1.6 quenched from the melt, and that r²SCAN+rVV10 relaxed to zero stress. Its lower part is held, and the cut bonds there are capped with H or OH. That potential chose which silanols to condense, and annealed the top, and r²SCAN+rVV10 then chose among several forms. CH₃ took the place of every silanol's OH, and one Si bears two. This is one patch of 1.5 nm² of one glass, whose sites differ from each other and from other patches'. It has strained small rings, and hollows about 5 Å deep. Its CH₃ are crowded, so taking one off can also release strain. For this impact it was repeated sideways, to 2 times the area. The cell is Si₅₈C₁₂O₁₀₈H₄₈, over 290 Å², and 11.3 Å thick. Here only 38 atoms count as its back, and the rest are free.", "known_errors": "This is one trajectory, and no yield or mean. The first collision changes smoothly with the aim and the energy, but what leaves and what damage stays can change wholly with a shift of a few tenths of an Å, as a real surface's vibrations would bring. The surface is undamaged, where one under a plasma is soon disordered. The electrons stay in their ground state, so an ion's neutralisation energy and any heating of the electrons are left out. Along the part of its path that lies no more than 1 Å outside the slab, Lindhard and Scharff's formula puts the projectile's loss to them at 0.7 eV (3% of its energy), which is only a rough guide for so slow an atom, and ignores the slab's gap, which should lessen it. The usual cells' sizes and frictions were tested with the learned potential NEP89 and a ZBL repulsion, on 780 impacts of Ar at 25 to 75 eV on 13 surfaces, against cells of about 800 to 1,500 atoms, which for the amorphous ones were wider but no deeper. The projectile's fate was the same in 97%, and the energy that it kept differed by a mean 0.4% of the impact's. Where either cell lost an atom off its top, both lost as many in about 70%. The counts of broken bonds differed by 28% of their mean. This sort of impact hasn't been checked against measurements.", "doubts": ["Some of these results are doubtful; see the notes after them."], "depths": "Depths count down from the host's top, which is the highest atom of its own elements in the slab at rest, outside any loose molecule, and are negative above that. Bonds are judged by distance.", "first_atoms_near_the_line_of_flight_in_r²SCAN": [{"atom": "H", "depth_Å": -1.7, "off_the_line_by_Å": 1.28, "bonded_to": "1 C", "its_shortest_bond_Å": 1.1, "Bader_charge_e": 0.07}, {"atom": "C", "depth_Å": -0.78, "off_the_line_by_Å": 1.4, "bonded_to": "1 Si and 3 H", "its_shortest_bond_Å": 1.09, "Bader_charge_e": -0.89}, {"atom": "H", "depth_Å": -1.06, "off_the_line_by_Å": 1.84, "bonded_to": "1 C", "its_shortest_bond_Å": 1.1, "Bader_charge_e": 0.05}, {"atom": "Si", "depth_Å": 0.43, "off_the_line_by_Å": 0.1, "bonded_to": "1 C and 3 O", "its_shortest_bond_Å": 1.63, "Bader_charge_e": 3.09}], "outcome_in_r²SCAN": "The Kr is reflected, and keeps 1.39 eV (5.6% of its energy). Nothing else leaves within 374 fs. Once relaxed, atoms of the slab that have moved by over 1 Å: 3 C, 1 O and 12 H (the deepest began 1.2 Å beneath the host's top), of which 8 took a like atom's place (7 with no change of bonds, as when a group turns). The furthest move is 4.23 Å. Bonds between its remaining atoms that are broken: none. New ones: none.", "the_trajectory_in_r²SCAN": {"fs": 374, "steps": 270, "the_projectile's_greatest_depth_Å": -0.76, "its_closest_approaches_Å": {"C": 2.32, "H": 2.0, "O": 2.01, "Si": 1.8}, "what_came_clear": [{"what": "Kr", "through": "the top", "clear_after_fs": 315, "kinetic_energy_far_away_eV": 1.39, "degrees_from_the_normal": 23, "turned_by_degrees": 157, "cost_of_the_rest_of_its_way_when_taken_out_eV": 0.01}], "greatest_kinetic_energy_of_one_of_the_slab's_atoms_eV": {"O": {"in_the_trajectory": 3.83, "from_a_head-on_collision_of_two_free_atoms": 13.46}, "Si": {"in_the_trajectory": 3.7, "from_a_head-on_collision_of_two_free_atoms": 18.8}, "C": {"in_the_trajectory": 2.73, "from_a_head-on_collision_of_two_free_atoms": 10.96}, "H": {"in_the_trajectory": 0.81, "from_a_head-on_collision_of_two_free_atoms": 1.17}}, "where_the_energy_is_at_the_end_eV": {"the_motion_of_all_that_left": 1.39, "the_motion_of_all_that_stayed": 8.77, "potential_energy": 6.76, "taken_up_by_friction": 9.23, "lost_by_the_total's_error": -1.15}, "some_steps": {"columns": ["fs", "the projectile's depth, Å", "its kinetic energy, eV", "its nearest atom, Å", "the slab's kinetic energy, eV", "the potential energy, eV"], "rows": [[1.3, -4.53, 25.01, "H 3.11", 0.0, -0.01], [10.3, -3.84, 24.91, "H 2.51", 0.0, 0.08], [19.3, -3.17, 24.21, "H 2.09", 0.1, 0.67], [28.3, -2.51, 22.17, "H 2.20", 1.01, 1.79], [37.3, -1.89, 18.67, "H 2.23", 2.73, 3.56], [47.8, -1.28, 10.64, "Si 1.84", 4.93, 9.39], [50.8, -1.14, 7.46, "Si 1.80", 6.1, 11.42], [82.3, -0.77, 0.32, "O 2.44", 12.39, 12.28], [163.6, -1.57, 1.21, "H 2.61", 9.93, 12.93], [199.9, -2.13, 1.31, "H 2.75", 9.47, 12.25], [234.9, -2.69, 1.37, "H 3.03", 9.03, 11.43], [302.2, -3.8, 1.41, "H 3.32", 9.25, 8.8], [343.4, null, null, null, 8.95, 7.75]]}}, "the_hardest_collision": {"about": "The step with the greatest force on the projectile, before anything had left. Its potential energy counts from the slab at rest and the projectile far away, and is a single point in each method on r²SCAN's structures.", "fs": 50.8, "depth_Å": -1.14, "nearest_atom": "Si", "distance_Å": 1.8, "r²SCAN_force_eV_per_Å": 25.3, "the_projectile's_kinetic_energy_eV": 7.46, "potential_energy_eV": {"r²SCAN": 11.42, "r²SCAN+rVV10": 11.24, "PBEsol": 10.8, "RPBE": 12.09}, "the_methods'_spread": "1.29 eV, which is 5% of the impact's energy"}, "afterwards": {"about": "The slab was relaxed in r²SCAN to forces of 0.06 eV/Å, which can leave a few tenths of an eV of strain. The lasting energy is that of this slab, and of each atom or group that was taken out, relaxed and at rest, over the untouched slab's and the free projectile's. The other methods' are single points on r²SCAN's structures.", "lasting_energy_eV (negative is downhill)": {"r²SCAN": 0.22, "r²SCAN+rVV10": 0.23, "PBEsol": 0.27, "RPBE": 0.14}, "methods_on_its_sign": "too near zero to tell", "starting_places_with_no_like_atom_within_1_Å": "2 C, 1 O and 5 H", "the_furthest_moves_of_over_1_Å": ["H from -2.51 -3.22 -1.13 to -5.02 -0.19 0.42", "H from -1.03 -2.36 -1.23 to -4.71 -1.87 -0.05", "H from -5.13 -1.22 0.05 to -3.23 1.83 0.44", "H from -4.06 -0.67 1.36 to -1.56 1.30 0.57", "H from -4.68 0.48 0.18 to -2.12 2.06 -0.92", "H from -1.70 -2.71 0.37 to -3.96 -1.19 1.43", "C from -1.95 -2.43 -0.66 to -4.25 -0.98 0.39", "C from -4.31 -0.54 0.30 to -2.42 1.37 -0.11", "H from -5.33 -3.50 1.05 to -3.42 -4.87 1.77", "H from -4.23 -4.64 1.82 to -2.91 -3.38 0.94"]}, "starting_structure": {"about": "36 atoms at and beneath the first contact, relaxed in r²SCAN. All places are in Cartesian Å, with x and y from the aim, and z from the host's top. The line of flight crosses x = y = 0 at z = -0.43.", "cell": [[11.864, 12.041, 0.0], [-12.232, 12.041, 0.0], [0.0, 0.0, 25.3]], "r²SCAN_gap_on_these_k-points_eV": 6.16, "atoms": ["H -0.06 -1.28 1.70", "H -4.06 -0.67 1.36", "H -3.61 -3.10 1.21", "H 1.56 -0.99 1.06", "H -0.23 -4.85 1.04", "C 0.54 -1.29 0.78", "H 0.58 -2.31 0.40", "H -1.70 -2.71 0.37", "C -4.31 -0.54 0.30", "H -4.68 0.48 0.18", "H -5.13 -1.22 0.05", "O 0.73 1.33 0.00", "O -1.69 0.29 -0.42", "Si -0.09 -0.03 -0.43", "O 2.87 2.91 -0.53", "C -1.95 -2.43 -0.66", "H -3.12 3.70 -0.72", "H -4.33 2.42 -0.72", "Si -2.85 -0.83 -0.80", "Si 1.79 1.86 -1.09", "H -2.51 -3.22 -1.13", "H -1.03 -2.36 -1.23", "O -1.03 4.52 -1.58", "O 2.57 0.53 -1.67", "O 0.27 -0.42 -2.02", "O -0.70 -4.89 -2.05", "O 0.93 2.65 -2.21", "O -3.37 -0.74 -2.36", "Si 0.03 3.92 -2.67", "Si 1.76 -0.48 -2.69", "O 2.26 -2.04 -2.81", "Si -3.77 0.37 -3.44", "O -2.43 1.27 -3.67", "O 0.29 -3.42 -3.87", "O -0.71 3.33 -3.98", "O 1.94 0.21 -4.17"]}, "notes_on_the_results": {"doubts": ["The total energy rose by up to 1.15 eV (5% of the impact's energy)."]}, "run_times": ["r²SCAN relaxation in VASP, 2 runs (226 atoms): 3,784 to 5,189 s each on 32 vCPUs (AMD EPYC).", "single points of a free atom or molecule in VASP, in several spin states (r²SCAN) (1 atoms): 33 s on 16 vCPUs (AMD EPYC).", "a leg of a r²SCAN trajectory in VASP, 5 runs (227 atoms): 5,586 to 7,419 s each on 32 vCPUs (AMD EPYC).", "r²SCAN relaxation in VASP, after an impact (226 atoms): 6,054 s on 32 vCPUs (AMD EPYC).", "single points in VASP (r²SCAN, r²SCAN+rVV10, PBEsol, RPBE), 3 runs (226 to 227 atoms): 1,014 to 1,049 s each on 32 vCPUs (AMD EPYC, Intel Xeon).", "single points of a free atom or molecule in VASP, in several spin states (r²SCAN, r²SCAN+rVV10, PBEsol, RPBE) (1 atoms): 46 s on 16 vCPUs (AMD EPYC).", "r²SCAN single point in VASP, with Bader's charges by critic2 (226 atoms): 591 s on 32 vCPUs (Intel Xeon)."]}